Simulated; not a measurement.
{"material": "Pm-3m Ni₃Si(100) on P4₂/nmc ZrO₂(001)", "family": "metals on semiconductors and insulators", "design": {"substrate": "ZrO2 P4_2/nmc", "film": "Ni3Si", "fit": 1}, "method": "One abrupt interface between two stoichiometric slabs in vacuum, at 0 K, with the film strained to the substrate. Indices are on the axes of each space group's standard setting. Each crystal was relaxed beforehand in r²SCAN+rVV10 in VASP. The learned potential PET-MAD ranked its faces and endings, and with D3 chose the arrangement, and but for magnetic metals and some other magnets set the film's thinning and inner displacements and each slab's far face, which DFT holds as they are. r²SCAN+rVV10 in our DFT code (PAW, 480 eV, dipole correction) relaxed up to 6 Å on each side of the interface, and the same atoms of each slab alone, for up to three pairs of endings. The values are those of the pair with the highest work of separation less the cost of its two cuts, which is the potential's less what the bare slabs gain in DFT. Band edges are those of the unstrained bulk crystals in HSE06, plus any spin–orbit shift from r²SCAN in VASP, lined up by the atoms' potentials in each slab's middle, and followed to the interface along any field there.", "check_against_measurements": {"summary": "The barriers were compared with published measurements on 249 pairs, whatever face was measured and with a pair's two barriers related by its measured gap, and were 0.45 eV off for electrons and 0.53 for holes (root mean square), with the largest misses on wide gaps. Their differences between two substrates under one metal beat predicting none, though for electrons only narrowly without the gaps of over 5 eV, but those between two metals on one substrate didn't: they were 0.44 eV off against 0.38, though 70% of those measured at 0.2 eV or more had the right sign. The works were compared with those of 62 pairs, mostly from liquid drops on ceramics or glass and then raised by 28% (the median by which the solid metals' calculated surface energies exceed their liquids' measured surface tensions), and were 0.76 J/m² too high on average, most of all on nitrides, SiC and diamond, and their differences were worse than predicting none (1.04 against 0.54 J/m²). The dipole is unchecked. Where two metals' barriers were calculated to differ by 0.65 eV or more, the measured difference was typically a third of that, so a ranking of metals is the calculation's, and may not hold in real contacts. The 25 electron barriers that were calculated at 0.6 eV or less, with 1.5 eV or more for holes, were 0.5 eV too low on average. About a fifth of the library was added after this comparison: most of its magnets, ordered alloys and semimetals, every crystal of over 24 atoms, and those with Pr, Nd or a noble gas. Eleven electron barriers with those metals, seven of them Cr's, were then 0.77 eV off, or 0.43 without Cr on BN, which was 2.2 eV too low. Three more were stopped unfinished.", "properties": {"electron barrier": {"bar": "missed, with an error in a change of substrate of 0.63 eV, against a bar of 0.40 and 1.31 for predicting no change", "least_change_taken_as_resolved": "0.65 eV"}, "hole barrier": {"bar": "missed, with an error in a change of substrate of 0.80 eV, against a bar of 0.40 and 1.71 for predicting no change", "least_change_taken_as_resolved": "0.8 eV"}}, "failed": {"a barrier's change between two metals on one substrate": "an error of 0.44 eV, against a bar of 0.40 and 0.38 for predicting no change", "work of separation": "an error in a change of 1.04 J/m², against a bar of 0.45 and 0.54 for predicting no change"}}, "known_limit": "Against measurements of liquid metals on crystals with a gap, this method's works of separation did worse than predicting no change. They are those of ideal, clean faces, and can be many times the measured ones, above all on diamond, SiC and nitrides.", "warnings": ["Nothing tests how far the two crystals would react in time, or whether this interface could be grown. Other faces, endings or oxygen contents can give very different values."], "substrate": {"formula": "ZrO2", "space_group": "P4_2/nmc", "lattice_lengths_A": [3.596, 3.596, 5.201], "face": "(001)", "cells_in_the_ending": 1, "outer_planes_before_relaxing": "O, Zr at 1.0 Å, O at 2.1 Å, O at 2.6 Å", "on_the_relaxed_bare_face": "each element's outermost atom lies at a depth of 0.0 Å for O and 0.9 Å for Zr", "hse06_gap_eV": 5.69, "r2scan_rvv10_gap_without_spin_orbit_coupling_eV": 4.58, "spin_orbit_coupling_included": true, "bare_ionisation_energy_eV": 8.89, "bare_electron_affinity_eV": 3.2}, "film": {"formula": "Ni3Si", "space_group": "Pm-3m", "lattice_lengths_A": [3.458, 3.458, 3.458], "face": "(100)", "cells_in_the_ending": 1, "outer_planes_before_relaxing": "Ni₂, NiSi at 1.7 Å", "on_the_relaxed_bare_face": "each element's outermost atom lies at a depth of 0.0 Å for Ni and 1.5 Å for Si", "note": "The lattice lengths are the unstrained crystal's, and the bare levels the strained film's.", "bare_work_function_eV": 4.98}, "fit": "1 cell of Ni₃Si(100) on 1 of ZrO₂(001), with [001] along [100], in 12.9 Å² and 37 atoms; the film is strained by +4.0% and +4.0% in the plane and −4.2% along its normal", "values": {"electron_barrier_eV": 1.37, "hole_barrier_eV": 4.33, "work_of_separation_J_per_m2": 2.0, "shortest_distance_across_A": 1.94, "interface_dipole_eV": 0.41}, "standard_errors": {}, "definitions": {"electron_barrier_eV": "The substrate's conduction edge less the Fermi level.", "hole_barrier_eV": "The Fermi level less the substrate's valence edge.", "work_of_separation_J_per_m2": "The energy to part the interface into two relaxed slabs, with the film still strained.", "shortest_distance_across_A": "The shortest distance between an atom of the substrate and one of the film.", "interface_dipole_eV": "How far joining raises the film's levels against the substrate's, from where a common vacuum level puts them."}, "search": ["the learned potential PET-MAD, with D3's dispersion, relaxed 32 placings of 2 pairs of endings, and has a work of separation of 2.18 J/m² for this one", "ZrO₂ ends, before relaxing and in one cell of its face, in O, Zr at 1.0 Å, O at 2.1 Å, O at 2.6 Å", "Ni₃Si ends, before relaxing and in one cell of its face, in Ni₂, NiSi at 1.7 Å"], "other_endings": ["in the same DFT with Ni₃Si ending in NiSi, Ni₂ at 1.7 Å, which ranks 0.35 J/m² behind: electron barrier 1.28 eV, hole barrier 4.41 eV, dipole −0.14 eV and work of separation 1.64 J/m², with a bare work function of 4.34 eV for Ni₃Si and Ni–O nearest across (its joined cell's furthest atom, of Si, moved 0.21 Å)"], "bonding": "shortest distance across 1.94 Å (Ni–O, the film's atom first); contacts within 1.17 times their covalent radii and 0.7 Å of both atoms' shortest: Ni–O 15.5 per nm² at 1.94–2.03 Å", "structure": {"cell_A": [[3.596, 0.0, 0.0], [0.0, 3.596, 0.0], [0.0, 0.0, 44.8]], "symbols": "O Zr O O Zr O O Zr O O Zr O O Zr O O Zr O O Zr O Ni Si Ni Ni Ni Si Ni Ni Ni Si Ni Ni Ni Si Ni Ni", "substrate_atoms": 21, "positions_from_the_learned_potential_A": [[1.78, 0.01, 7.1], [1.78, 1.8, 8.04], [3.58, 1.81, 8.98], [1.78, 0.01, 9.71], [3.58, 0.0, 10.68], [3.59, 1.8, 11.69], [1.8, 0.0, 12.29], [1.8, 1.8, 13.3], [0.0, 1.8, 14.34], [1.8, 0.0, 14.86], [0.0, 0.0, 15.9], [0.0, 1.8, 16.95], [1.8, 0.0, 17.46], [1.8, 1.8, 18.5], [0.0, 1.83, 19.57], [1.8, 0.03, 20.11], [0.0, 3.58, 21.1], [3.59, 1.79, 22.15], [1.79, 0.0, 22.75], [1.8, 1.8, 23.69], [3.59, 2.04, 24.7], [2.71, 1.24, 37.7], [0.92, 3.04, 37.58], [2.71, 3.04, 36.04], [0.91, 1.24, 36.04], [2.71, 1.25, 34.38], [0.91, 3.04, 34.37], [2.71, 3.04, 32.74], [0.91, 1.25, 32.74], [2.71, 1.25, 31.08], [0.91, 3.04, 31.08], [2.71, 3.03, 29.44], [0.9, 1.25, 29.44], [2.68, 1.22, 27.81], [0.97, 3.09, 27.75], [2.76, 3.08, 26.17], [0.94, 1.29, 26.22]], "relaxed_positions_A": [[1.78, 0.01, 7.1], [1.78, 1.8, 8.04], [3.58, 1.81, 8.98], [1.78, 0.01, 9.71], [3.58, 0.0, 10.68], [3.59, 1.8, 11.69], [1.8, 0.0, 12.29], [1.8, 1.8, 13.3], [0.0, 1.8, 14.34], [1.8, 0.0, 14.86], [0.0, 0.0, 15.9], [0.0, 1.8, 16.95], [1.8, 0.0, 17.46], [1.8, 1.8, 18.5], [0.0, 1.8, 19.53], [1.8, 0.01, 20.1], [0.0, 3.64, 21.11], [3.59, 1.83, 22.11], [1.79, 0.05, 22.75], [1.82, 1.84, 23.71], [3.61, 1.99, 24.69], [2.67, 1.21, 37.73], [0.88, 3.0, 37.61], [2.67, 3.01, 36.07], [0.87, 1.21, 36.07], [2.67, 1.21, 34.41], [0.87, 3.01, 34.4], [2.67, 3.01, 32.76], [0.87, 1.21, 32.76], [2.67, 1.21, 31.11], [0.87, 3.01, 31.11], [2.68, 3.0, 29.46], [0.86, 1.22, 29.46], [2.66, 1.19, 27.84], [0.96, 3.04, 27.77], [2.74, 3.04, 26.19], [0.93, 1.24, 26.23]], "largest_force_eV_per_A": 0.015}, "run_times": ["structure search with the learned potential PET-MAD and D3 (37 atoms): 92 s on 16 vCPUs (Intel Xeon).", "r²SCAN+rVV10 potentials and edges of a bulk crystal in our DFT code (6 atoms): 4 s on 16 vCPUs (AMD EPYC).", "HSE06 band edges of a bulk crystal in our DFT code (6 atoms): 6 s on 16 vCPUs (AMD EPYC).", "r²SCAN+rVV10 relaxation of a slab in our DFT code, 5 runs (16 to 37 atoms): 20 to 237 s each on 16 vCPUs (AMD EPYC, Intel Xeon).", "r²SCAN+rVV10 single point of a slab in our DFT code, 5 runs (16 to 37 atoms): 13 to 87 s each on 16 vCPUs (AMD EPYC)."]}